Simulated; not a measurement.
{"subject": "a clean grain boundary", "material": "WC (WC type)", "boundary": "(21-32) twin boundary", "method": "Plane-wave PAW DFT in our DFT code, at 0 K, without vibrations or spin–orbit coupling. The cell is a periodic bicrystal of 60 atoms, with two equivalent boundaries about 12 Å apart. r²SCAN relaxed its atoms (to 0.01 eV/Å, from a shaken start in place of the program's test for saddles) and its third vector, with the other two held at r²SCAN's bulk lattice. The boundary's energy is the bicrystal's excess over the perfect crystal, on the same k-points in the plane. The work of separation is the energy to part one boundary into two faces in the same repeat, so it has no plastic work and no larger reconstruction. The faces are as the cut leaves them, and may keep part of the boundary. r²SCAN relaxed the faces on a coarser mesh, and their energy is on the bicrystal's. The values in PBEsol and RPBE are single points on r²SCAN's structures, scaled evenly to each method's own bulk volume. The bicrystal's mesh has 124 k-points, a Gaussian smearing of 0.15 eV is extrapolated to none, and the smooth cutoff's middle is 450 eV in r²SCAN, 450 eV in PBEsol and 450 eV in RPBE. The search for lower electronic states was on for these energies.", "search": "Potentials only proposed the structures. 927 trials, many with annealing, varied the grains' slide and the boundary's number of atoms, in repeats of up to 2 coincidence cells, at the crystal's own composition. Most ran on the learned potential NEP89, and the learned potential PET-MAD ranked the best. The first two searches, which were independent, ended on the same energy. r²SCAN relaxed 3 candidates, and this is the lowest that ended soundly, or the simplest within 0.003 J/m² plus 0.7% of it. The cut is the weakest that the potential found among 40 flat and wavy ones, with the two weakest compared in r²SCAN.", "lab_check": "Our energies of conducting compounds' boundaries have no lab check, as we found no usable measurement.", "our_tests": "These are of samples from all our crystals. Of 62 boundaries searched again, about three times as long and from other seeds, 4 fell by 3 to 5% in energy and no other by over 1%. In 30, grains 1.7 times as thick changed the energy by 1.3% on average (at most 6.5%), and the excess volume by 0.03 Å (10% of its mean). Relaxing 13 again, with no symmetry and the program's own tolerances and test for saddles, left 12 within 0.5%, while one grain of the other transformed. On six, VASP's r²SCAN was within 3% of our DFT code's in the work of separation, and in the energy within 4%, or 0.003 J/m² for a twin of 0.02.", "doubts": ["Its work of separation is an upper bound, as a larger repeat or a further search may find a weaker cut."], "geometry": {"relation": "The upper grain is the lower one turned by 180° about the boundary's normal.", "disorientation_deg": 77, "lower_grain's_directions": {"x": "[2-1-1-3]"}, "r²SCAN_lattice_constants_A": [2.913, 2.913, 2.836], "in_series": ["twins by 180° about the boundary's normal"]}, "boundary_energy_J_m2": {"r²SCAN": 3.679, "PBEsol": 3.677, "RPBE": 3.371}, "work_of_separation_J_m2": {"r²SCAN": 5.07, "PBEsol": 5.42, "RPBE": 4.3}, "agreement": "The methods agree on the sign of the boundary's energy, and span 8% of r²SCAN's value. The methods agree on the sign of the work of separation, and span 22% of r²SCAN's value.", "r²SCAN_plain_faces": {"about": "r²SCAN relaxed the perfect crystal's slab, 14 Å thick or more and in its smallest repeat, at the flat cut on this plane that the potential found weakest. Where the grains' planes differ, it's the mean of their two slabs. The work to those faces is the work of that cleaving less the boundary's energy.", "work_of_cleaving_the_perfect_crystal_J_m2": 8.73, "work_of_separation_to_those_faces_J_m2": 5.05}, "r²SCAN_form": {"about": "A bond joins unlike atoms within 2.75 Å, so any between like atoms go uncounted. An atom is disturbed if its nearest shells, of twelve or more atoms, lie, as a root mean square, over a tenth of the shortest bond from their places in either grain. A hole's radius is the distance from its middle to the nearest nucleus. Counts are for one boundary.", "excess_volume_A3_per_A2": 0.23, "repeat_in_coincidence_cells": 1, "repeat's_area_A2": 26.3, "the_boundary's_plane_is": "no mirror or glide plane", "disturbed_atoms_per_nm2": 45.6, "net_bonds_missing_per_nm2": 11.4, "bonds_cut_in_separation_per_nm2": 19.0, "shortest_distances_A": {"bicrystal": {"C–C": 1.44, "C–W": 2.1, "W–W": 2.57}, "bulk": {"C–C": 2.84, "C–W": 2.2, "W–W": 2.84}}, "roomiest_hole's_radius_A": {"bicrystal": 2.04, "bulk": 1.82}}, "r²SCAN_sites": {"about": "The 12 most disturbed of the boundary's unlike sites, and then the bulk's.", "columns": ["element", "height_over_the_boundary_A", "in_each_repeat", "bonds", "shortest_bond_A", "mean_bond_A", "voronoi_volume_A3", "bader_charge_e"], "rows": [["C", -0.39, 1, 4, 2.1, 2.15, 9.9, -0.99], ["W", -0.67, 1, 5, 2.16, 2.23, 11.7, 1.16], ["W", 0.37, 1, 5, 2.12, 2.28, 12.1, 1.05], ["C", 0.62, 1, 5, 2.12, 2.27, 10.0, -0.99], ["C", 1.4, 1, 6, 2.15, 2.23, 11.1, -1.48], ["W", -1.42, 1, 6, 2.16, 2.26, 11.4, 1.34], ["W", 1.24, 1, 6, 2.1, 2.18, 10.7, 1.46], ["C", -1.21, 1, 6, 2.17, 2.21, 10.7, -1.45], ["C", -1.95, 1, 6, 2.15, 2.27, 11.2, -1.43], ["W", 2.0, 1, 5, 2.15, 2.19, 11.8, 1.32], ["W", -2.22, 1, 6, 2.14, 2.19, 10.4, 1.53], ["C", 2.23, 1, 6, 2.18, 2.2, 10.5, -1.51], ["W", "bulk", null, 6, 2.2, 2.2, 10.4, 1.49], ["C", "bulk", null, 6, 2.2, 2.2, 10.4, -1.49]]}, "r²SCAN_other_forms": [{"repeat_in_coincidence_cells": 1, "boundary_energy_J_m2": 4.373, "excess_volume_A3_per_A2": 0.32}, {"repeat_in_coincidence_cells": 1, "boundary_energy_J_m2": 4.392, "excess_volume_A3_per_A2": 0.32}], "r²SCAN_structure": {"about": "The relaxed bicrystal, in Cartesian Å. One boundary lies at z = 12.10, and the other at about 0.", "cell": [[4.065, 0.0, 0.0], [-0.109, 6.478, 0.0], [0.0, 0.0, 24.194]], "atoms": ["W 3.44 5.45 0.37", "C 0.46 0.85 0.62", "W 2.51 1.55 1.24", "C 3.38 3.53 1.40", "W 1.43 4.17 2.00", "C 2.45 6.09 2.23", "W 0.53 0.28 2.76", "C 1.50 2.26 3.03", "W 3.52 2.90 3.54", "C 0.45 4.84 3.82", "W 2.48 5.49 4.35", "C 3.58 0.96 4.60", "W 1.54 1.61 5.14", "C 2.54 3.56 5.39", "W 0.50 4.22 5.93", "C 1.49 6.16 6.19", "W 3.63 0.34 6.72", "C 0.56 2.28 6.98", "W 2.59 2.95 7.50", "C 3.58 4.89 7.77", "W 1.54 5.55 8.30", "C 2.64 1.00 8.57", "W 0.61 1.65 9.08", "C 1.61 3.62 9.33", "W 3.66 4.25 9.87", "C 0.53 6.26 10.14", "W 2.65 0.36 10.67", "C 3.68 2.32 10.89", "W 1.67 3.07 11.42", "C 2.78 4.91 11.71", "W 0.52 1.02 12.47", "C 3.50 5.63 12.72", "W 1.45 4.93 13.33", "C 0.58 2.95 13.50", "W 2.53 2.30 14.10", "C 1.50 0.39 14.33", "W 3.43 6.19 14.86", "C 2.46 4.22 15.13", "W 0.44 3.58 15.63", "C 3.51 1.64 15.92", "W 1.47 0.98 16.45", "C 0.37 5.52 16.70", "W 2.41 4.86 17.23", "C 1.42 2.92 17.49", "W 3.45 2.26 18.03", "C 2.46 0.32 18.29", "W 0.33 6.14 18.81", "C 3.40 4.19 19.07", "W 1.37 3.53 19.60", "C 0.38 1.58 19.86", "W 2.41 0.93 20.40", "C 1.31 5.47 20.67", "W 3.35 4.82 21.18", "C 2.35 2.86 21.43", "W 0.30 2.23 21.97", "C 3.43 0.22 22.24", "W 1.31 6.12 22.77", "C 0.28 4.16 22.99", "W 2.29 3.41 23.52", "C 1.18 1.57 23.81"]}, "notes_on_the_results": {"doubts": ["In r²SCAN the cleaved cell is spin-polarised."]}, "run_times": ["search for the boundary's low forms, on the learned potential NEP89 (in LAMMPS) and the learned potential PET-MAD, 2 runs: 380 to 586 s each on 16 vCPUs (AMD EPYC, Intel Xeon).", "r²SCAN relaxation of the bulk, in our DFT code (2 atoms): 23 s on 16 vCPUs (AMD EPYC).", "r²SCAN relaxation of one form of the boundary, with single points of it and of the perfect crystal, in our DFT code, 3 runs (60 atoms): 319 to 474 s each on 16 vCPUs (AMD EPYC 9755, Intel Xeon, Intel Xeon 6975P-C).", "r²SCAN single points of the bicrystal and the perfect crystal, in our DFT code, 3 runs (60 atoms): 528 to 706 s each on 16 vCPUs (Intel Xeon).", "search for the weakest cut, on the learned potential PET-MAD (60 atoms): 69 s on 16 vCPUs (AMD EPYC).", "r²SCAN relaxation and single point of the cleaved cell, in our DFT code, 3 runs (36 to 60 atoms): 499 to 729 s each on 16 vCPUs (AMD EPYC, Intel Xeon).", "PBEsol relaxation of the bulk, in our DFT code (2 atoms): 26 s on 16 vCPUs (AMD EPYC).", "PBEsol single points of the bicrystal and the perfect crystal, in our DFT code (60 atoms): 634 s on 16 vCPUs (Intel Xeon).", "PBEsol single point of the cleaved cell, in our DFT code (60 atoms): 276 s on 16 vCPUs (Intel Xeon).", "RPBE relaxation of the bulk, in our DFT code (2 atoms): 22 s on 16 vCPUs (AMD EPYC).", "RPBE single points of the bicrystal and the perfect crystal, in our DFT code (60 atoms): 250 s on 16 vCPUs (Intel Xeon).", "RPBE single point of the cleaved cell, in our DFT code (60 atoms): 281 s on 16 vCPUs (Intel Xeon).", "search for the perfect crystal's weakest flat cut, on the learned potential PET-MAD (36 atoms): 28 s on 8 vCPUs (AMD EPYC)."]}